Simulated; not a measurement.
{"formula": "Ta4Nb3Ni6", "space_group": "R-3m", "property": "Bader charges", "method": {"name": "r²SCAN, with Bader's analysis of the density", "program": "our DFT code", "known_error": "In our tests on over 100 crystals, our DFT code's and VASP's mean charges of an element differed by 0.01 e in the median, and by about 0.3 e at most, in perchlorates, where our DFT code's match a calculation with all the electrons."}, "notes": ["Sites are numbered by element in the order of the structure's list, and are given only where an element's atoms differ by 0.05 e or more.", "A Bader charge is not an oxidation state: in a salt it's usually smaller, and in an alloy it also counts how the atoms share the space.", "Our own script averages the atoms' charges, and gives any maximum of the density on a bond between two like atoms of a non-metal or metalloid to those atoms.", "Electrons between the atoms, as in an electride, count as an atom's unless the density has a maximum there.", "The values leave out spin–orbit coupling."], "structure": {"cell": {"a": 4.886, "c": 26.904}, "sites": [["Ta", "6c", 0, 0, 0.1642], ["Ta", "6c", 0, 0, 0.4506], ["Nb", "3a", 0, 0, 0], ["Nb", "6c", 0, 0, 0.3452], ["Ni", "18h", 0.164, 0.836, 0.7458]], "relaxed_in": "r²SCAN", "starting_structure": "a guess, made by putting other elements into another crystal's structure, and relaxing or resizing it with learned potentials"}, "values": {"mean_charges_e": {"Ta": 0.7, "Nb": 0.58, "Ni": -0.76}, "charges_of_unlike_sites_e": {"Ta1": 0.66, "Ta2": 0.74, "Nb1": 0.49, "Nb2": 0.63}, "mean_basin_volumes_Å3": {"Ta": 15.4, "Nb": 15.1, "Ni": 13.1}}, "ground_state": {"method": "r²SCAN", "program": "our DFT code", "energy_above_hull_meV_per_atom": 4, "magnetic_order": "none"}, "run_times": {"this_property": ["Our DFT code, r²SCAN single point with Bader charges (13 atoms, 500 k-points): 53 s on 4 vCPUs (AMD EPYC)."]}}